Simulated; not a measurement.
{"series": "Thermal ALD from MoO2Cl2 and B2H6", "what_changes": "the film or its face", "about": "These values are gathered from the members' own records, and the series may have further members that aren't given here. A pair of members is compared in the methods that have both. The methods disagree on it if two put it in opposite orders, each by more than any stated margin, and it's otherwise too close to tell if one is within that margin. Signs are counted likewise. A percentage is null where the mean size is within the margin. Agreement between methods doesn't show that they're right.", "quantities": [{"quantity": "the width of the film's window of self-limited growth up to 400 °C, in K (25 for each temperature in it)", "methods_and_checks": ["Our own mean-field simulations of thermal ALD on one face of the film, every 25 °C from 50 to 650 °C, with rate constants from plane-wave DFT: rev-vdW-DF2's structures and vibrations, and each functional's single points. Doses are 10 Pa of the precursor for 2 s and 100 Pa of each co-reactant for 10 s. optB88-vdW is close kin to rev-vdW-DF2, and RPBE has no dispersion, which can give a molecule a false barrier to landing. The model has only the film's own surface and buries free carbon only where a quantity says so, so it can miss the decomposition that ends a real window. It assumes that by-products never return, so that an uphill cycle can run, that a dose of Si or B limits itself, and that just one layer of a compound film can react in a cycle, and mixes freely. It also assumes that H and a co-reactant's own species don't crowd the precursor's, though in DFT's layers they do. Many windows rest on that, so a note gives rev-vdW-DF2's value with shared crowding where it differs. Each cycle has its own list of steps, whose choice can change a carbon-bearing precursor's growth hundreds of times, and decide whether there is any. A full layer can jam, since a step's products need their whole size in it, which can give a false lack of growth. Growth can be very sensitive to those sizes: making one residue 7% smaller cut one cycle's a hundredfold, and giving fragments that differ only in H their own sizes, in place of one, moved some onsets by over 200 K, in several functionals alike. Growth counts as the film's where it's near its composition, the precursor doesn't go on depositing with its residues, and no one foreign solid stays favoured, with over one atom a nm² of its foreign elements on the face, through all the doses (in unlimited growth, the precursor's) of the last cycle, or of most of the last ones where they swing. One usually is after some dose, so a real film may be impure. Growth doesn't count as self-limited where a longer dose of the precursor, or of a co-reactant with Al or Zn, was found to raise the deposit steeply, to several layers. All four functionals put every checked deposition from a halide, a carbonyl or RuO4 too far uphill, by about half of its enthalpy's mean size, so a lack of growth, or etching, may be false even where they agree. This model missed our pass mark against published processes (70% of each outcome right, and temperatures within 50 K, better than guessing their median and 75% in order). So did an earlier version, whose cases guided its changes. It ran at its own doses, on flat faces, and is fitted to no case, but wasn't built blind to any. Growth counted, self-limited or not, at any temperature that the paper tried, unless one foreign solid stayed favoured. The figures are rev-vdW-DF2's. Its new cases are too few for a pass. Of 6 processes that grew the metal, it grew it in 3, but all of those are just old cases with one more dose. In 6 that grew an oxide or a nitride, it grew no metal, but nothing else either. For 7 precursors, its temperatures of decomposition were a mean 219 K from the published ones (42% of the absolute temperature; +162 K with its sign), or 120 K (23%; +40 K) if their carbon can become graphite, against 85 K for guessing their median. Many of the published ones are only upper bounds, and one is disputed. On the old cases, which are no test of the changes, it grew the metal in 19 of the 24 that did (RPBE in 4, and rev-vdW-DF2 in 2 if every adsorbate crowds every other), and wrongly in 3 of the 11 that didn't. It was off by 78 K (16%; +58 K) in 18 lowest reported temperatures of growth, against 47 K for guessing, and by 267 K (50%; +255 K) in 8 of decomposition, or 126 K (24%; +37 K) with graphite, against 86 K. Temperatures outside 50 to 650 °C count as those ends, and without graphite 9 of the 15 precursors didn't decompose below 650 °C. Most of the processes that grew the metal burn the ligands of Ru, Rh or Ir, and none confirms the model's growth from a chloride, or of a silicide or an aluminide. The model also missed our pass mark on published processes for Co, Cu, Ni, Pt, W and four nitrides, with no silicide or aluminide among them. They were listed beforehand, but the model was then changed after runs on closely related cycles, and a few weren't calculated. In rev-vdW-DF2 it grew the metal in 13 of 15 that did (7 if every adsorbate crowds every other, and 4 in RPBE), though two of those were only a Cu precursor's own decomposition. The count stayed at 13 until more of nitrogen's steps were added, which made it 14, but that came after these results had been seen, so the gain is no test. It grew the metal in just 2 of 12 more that had been set aside as poorer tests. It grew a conducting nitride in 2 of 10 that did, and only from 450 °C. Of 28 that gave an oxide, another nitride or nothing, it wrongly grew the conductor in 11 (4 with that crowding), and nothing in 14. With O₂ or O₃ as the only co-reactant, all 12 processes of Co, Cu, Ni and W really gave oxides, but it gave the metal in 7. It was off by a mean 122 K (23% of the absolute temperature; +89 K with its sign) in 11 lowest reported temperatures of growth, most of all on the nitrides, against 79 K for guessing their median. In 11 temperatures of decomposition, many only bounds and none on Cu or Ni, it was off by 264 K (51%; +264 K), or 135 K (26%; +84 K) with graphite, against 66 K. Those figures count as 650 °C the 2 that didn't grow below that, and the 7 that didn't decompose (1 with graphite)."], "members": [{"member": "Mo(110)", "note": "Near or below the simulated amounts of O*, DFT's layers rebuild the face or react, so their saturation is unsure, and a real face may go on reacting.", "rev-vdW-DF2": 0.0, "r²SCAN+rVV10": 0.0, "optB88-vdW": 0.0, "RPBE": 0.0}, {"member": "Mo(111)", "note": "MoO2Cl or MoO3 leaves as fast as its vapour pressure in the model allows at 450 and 625 to 650 °C in rev-vdW-DF2; 500 to 550 °C in r²SCAN+rVV10; 475 to 550 °C in optB88-vdW. That rate is an upper bound, and the pressure can be several powers of ten off, so any etching, onset or end of growth there is unsure. In rev-vdW-DF2 at 125 to 650 °C the cycles leave over 1.5 units of adsorbed oxide on each nm². Its crowding is from DFT's layers, which from 5 or 6 units a nm² are two storeys of linked oxide, so a real face may go on oxidising. Those curves are unsure among O*, and any oxyhalides keep their footprints. Near or below the simulated amounts of B*, DFT's layers rebuild the face or react, so their saturation is unsure, and a real face may go on reacting.", "rev-vdW-DF2": 0.0, "r²SCAN+rVV10": 0.0, "optB88-vdW": 0.0, "RPBE": 0.0}, {"member": "Mo(321)", "note": "In the model all sites are alike, and each fragment and top has the best place that was found, so on this face every site can act as the step's edge, and the terraces have no paths of their own. In rev-vdW-DF2 at 50 to 100 and 150 to 175 °C the cycles leave over 1.5 units of adsorbed oxide on each nm². It's crowded by its footprint, a rough rule on which the growth can depend strongly. Near or below the simulated amounts of B* and O*, DFT's layers rebuild the face or react, so their saturation is unsure, and a real face may go on reacting.", "rev-vdW-DF2": 0.0, "r²SCAN+rVV10": 0.0, "optB88-vdW": 0.0, "RPBE": 0.0}], "agreement": {"margin": 25.0, "all methods but RPBE": {"on_each_member's_sign": {"agree": 0, "disagree": 0, "too_close_to_tell": 3}, "on_each_pair's_order": {"agree": 0, "disagree": 0, "too_close_to_tell": 3}}, "all methods": {"on_each_member's_sign": {"agree": 0, "disagree": 0, "too_close_to_tell": 3}, "on_each_pair's_order": {"agree": 0, "disagree": 0, "too_close_to_tell": 3}}, "r²SCAN+rVV10 against rev-vdW-DF2": {"on_each_member's_sign": {"agree": 0, "disagree": 0, "too_close_to_tell": 3}, "on_each_pair's_order": {"agree": 0, "disagree": 0, "too_close_to_tell": 3}, "mean_difference": 0.0, "mean_absolute_difference_as_percent_of_the_mean_size": null, "mean_absolute_difference_in_changes_between_members_as_percent_of_their_mean_size": null}, "optB88-vdW against rev-vdW-DF2": {"on_each_member's_sign": {"agree": 0, "disagree": 0, "too_close_to_tell": 3}, "on_each_pair's_order": {"agree": 0, "disagree": 0, "too_close_to_tell": 3}, "mean_difference": 0.0, "mean_absolute_difference_as_percent_of_the_mean_size": null, "mean_absolute_difference_in_changes_between_members_as_percent_of_their_mean_size": null}, "RPBE against rev-vdW-DF2": {"on_each_member's_sign": {"agree": 0, "disagree": 0, "too_close_to_tell": 3}, "on_each_pair's_order": {"agree": 0, "disagree": 0, "too_close_to_tell": 3}, "mean_difference": 0.0, "mean_absolute_difference_as_percent_of_the_mean_size": null, "mean_absolute_difference_in_changes_between_members_as_percent_of_their_mean_size": null}}}]}